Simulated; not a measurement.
{"formula": "Fr2RuBr6", "space_group": "Fm-3m", "property": "Bader charges", "method": {"name": "r²SCAN+rVV10, with Bader's analysis of the density", "program": "our DFT code", "known_error": "In our tests on over 100 crystals, our DFT code's and VASP's mean charges of an element differed by 0.01 e in the median, and by about 0.3 e at most, in perchlorates, where our DFT code's match a calculation with all the electrons."}, "notes": ["A Bader charge is not an oxidation state: in a salt it's usually smaller, and in an alloy it also counts how the atoms share the space.", "Our own script averages the atoms' charges, and gives any maximum of the density on a bond between two like atoms of a non-metal or metalloid to those atoms.", "The values leave out spin–orbit coupling.", "The remaining notes are on the crystal's structure and ground state.", "Nearly all the compounds of Fr from which the hull is built are copies of like elements' compounds, so a missing competing phase is likelier than usual.", "Without a U, the gap in r²SCAN+rVV10 of a compound with moments on an open d shell can be several times too narrow.", "r²SCAN+rVV10 can choose the wrong magnetic order, or give one to a crystal that really has none."], "caution": "The crystal's structure or ground state is in some doubt; see the notes after the results.", "structure": {"cell": {"a": 10.703}, "sites": [["Fr", "8c", 0.25, 0.25, 0.25], ["Ru", "4a", 0, 0, 0], ["Br", "24e", 0.2337, 0, 0]], "relaxed_in": "r²SCAN+rVV10", "starting_structure": "a guess, made by putting other elements into another crystal's structure, with its cell estimated from like compounds, by learned potentials and a fit to DFT's volumes"}, "values": {"mean_charges_e": {"Fr": 0.86, "Ru": 1.12, "Br": -0.47}, "mean_basin_volumes_Å3": {"Fr": 39.6, "Ru": 14.1, "Br": 35.3}}, "ground_state": {"method": "r²SCAN+rVV10", "program": "our DFT code", "energy_above_hull_meV_per_atom": 0, "magnetic_order": "ferromagnetic", "kind_of_order_is_decided_in_this_method": false}, "notes_on_the_results": {"notes": ["The remaining notes are on the crystal's structure and ground state.", "The ground state leaves out spin–orbit coupling, which is strong on Ru, and can change or remove the moments, and with them the order and any gap."]}, "run_times": {"this_property": ["Our DFT code, r²SCAN+rVV10 single point with Bader charges (9 atoms, 5×5×5 k-mesh, spin-polarised): 3.2 min on 4 vCPUs (Intel Xeon)."]}}